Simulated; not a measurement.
{"title": "Ordered monolayers of R–NH₂ (R = butyl) on bare α-Al₂O₃(1-102)", "method": "Plane-wave PAW DFT in VASP 6.6.1, at 0 K with no vibrations. rev-vdW-DF2 relaxed the structures, and r²SCAN+rVV10, optB88-vdW and BEEF-vdW are single points on those. The three vdW-DFs use VASP's recommended PAW datasets at 500 eV, and r²SCAN+rVV10 harder ones at 600 eV. The single points have real-space projectors, a dipole correction and on a metal a finer mesh of k-points than the relaxations. Smearing is Gaussian, of 0.15 eV on a metal and otherwise 0.03, and energies are extrapolated to none. At each density, rigid molecules with extended chains were packed from random starts, the learned potential PET-MAD-S with D3 relaxed and varied the best of those, and DFT relaxed the lowest few. The free molecule is the lowest of up to four conformers, with its chain extended. A second search on the potential began from the lowest arrangements of the heads and their protons that it had found with ethyl tails.", "known_errors": "This kind of calculation missed our marks against measured monolayers, each of which was compared at its measured density, or else at the one with the lowest energy per molecule. For 33 layers the change of work function was off by 0.5 to 0.6 eV (69 to 87%, by the functional), mostly too negative, which is about as poor as guessing one value. Only 8 of those were measured from a clean face, and there rev-vdW-DF2 was off by 0.4 eV (56%). The tilts of 22 were off by 23° (109%), mostly too large. The thicknesses of 13 were off by 18%, and the densities of 18 by 19%, both mostly too small. The energies are unchecked. A second, harder search of 55 random layers found a packing over 0.1 eV lower for 3 of them, by up to 0.3 eV (16%). It moved their changes of work function, which depend strongly on the packing, by about 0.14 eV (12%) on average, and by up to 1.6 eV. Finer k-points moved 16 layers' energies by at most 0.02 eV (0.3% on average). The layer is a perfect crystal with at most three molecules in its cell, on a flat face. So small a cell can space the heads unevenly, which overstates a layer's crowding. A real layer has disordered chains, domains and pinholes, and may rebuild the face, as thiolates do on Cu, Ag and Au by binding adatoms. The search started from the stated form of the head, with acidic protons free to move, so another form may be lower. No barrier to forming the layer, or to its falling apart, was calculated. The energies leave out the entropy that a gas loses on binding, and any solvent, so they don't by themselves say which density forms. ", "face": {"name": "bare α-Al₂O₃(1-102)", "made": "The slab was cut from the bulk crystal, with 3 layers of five planes, of which the lowest is held. Its back is bare and relaxed. It keeps the lattice constants of r²SCAN+rVV10, and was relaxed again in each layer's own cell."}, "molecule": {"formula": "C₄H₁₁N", "smiles": "NCCCC", "R": "butyl"}, "equation": "R–NH₂ → RNH₂*", "notation": "* marks what is on the face, and a negative energy is downhill from the clean face and the gas. A tilt is from the face's normal, and the thickness runs from the clean face's highest atom to each molecule's highest, both other than H, and is averaged over the cell's molecules. The change of work function is that of the vacuum level over the face, against that under the slab. It leaves out band bending.", "layers": [{"molecules_per_nm²": 4.11, "area_per_molecule_Å²": 24.3, "molecules_in_the_cell": 1, "k_points": "4×3", "energy_of_the_equation_per_molecule_eV": {"rev-vdW-DF2": -1.98, "r²SCAN+rVV10": -2.1, "optB88-vdW": -2.17, "BEEF-vdW": -1.56}, "energy_per_area_in_rev-vdW-DF2_eV_per_nm²": -8.1, "change_of_work_function_eV": {"rev-vdW-DF2": -2.22, "r²SCAN+rVV10": -2.23, "optB88-vdW": -2.23, "BEEF-vdW": -2.21}, "tilt_of_each_tail_degrees": [42], "thickness_Å": 5.2, "gauche_bonds_within_the_cell's_tails": 0, "each_molecule's_bonds_to_the_face_Å": ["N–Al 2.02"], "packings_relaxed_with_the_potential": 199, "DFT's_other_packings_above_it_eV_per_molecule": [0.02, 0.05]}, {"molecules_per_nm²": 2.74, "area_per_molecule_Å²": 36.5, "molecules_in_the_cell": 2, "k_points": "2×3", "energy_of_the_equation_per_molecule_eV": {"rev-vdW-DF2": -2.05, "r²SCAN+rVV10": -2.18, "optB88-vdW": -2.23, "BEEF-vdW": -1.6}, "energy_per_area_in_rev-vdW-DF2_eV_per_nm²": -5.6, "change_of_work_function_eV": {"rev-vdW-DF2": -1.87, "r²SCAN+rVV10": -1.88, "optB88-vdW": -1.88, "BEEF-vdW": -1.85}, "tilt_of_each_tail_degrees": [78, 79], "thickness_Å": 3.6, "gauche_bonds_within_the_cell's_tails": 0, "each_molecule's_bonds_to_the_face_Å": ["N–Al 2.02", "N–Al 2.02"], "packings_relaxed_with_the_potential": 236, "DFT's_other_packings_above_it_eV_per_molecule": [0.07, 0.11]}], "between_the_densities": {"molecules_per_nm²_with_the_lowest_energy_per_molecule": {"rev-vdW-DF2": 2.74, "r²SCAN+rVV10": 2.74, "optB88-vdW": 2.74, "BEEF-vdW": 2.74}, "one_density_is_within_0.05_eV_of_the_lowest_in_every_method": true, "energy_of_each_added_molecule_eV": {"from 2.74 to 4.11 per nm²": {"rev-vdW-DF2": -1.9, "r²SCAN+rVV10": -1.9, "optB88-vdW": -2.0, "BEEF-vdW": -1.5}}, "note": "An added molecule's energy is a small difference between two layers, which magnifies their errors several times."}, "structure_of_one_layer": {"molecules_per_nm²": 4.11, "cell_Å": [[4.185, -2.254, 0.0], [2.429, 4.509, 0.0], [0.0, 0.0, 36.0]], "atoms_Å": ["O 1.94 0.21 1.00 held", "O 2.41 2.87 1.00 held", "Al 1.07 1.70 1.41 held", "Al 4.14 2.96 1.41 held", "O 4.37 1.15 1.92 held", "O 3.61 -1.35 1.92 held", "Al 2.88 0.31 2.69 held", "Al 6.16 1.46 2.69 held", "O 1.77 1.75 3.13 held", "O 3.79 3.58 3.13 held", "O 5.49 1.72 4.43", "O 3.47 -0.11 4.43", "Al 4.41 3.18 4.82", "Al 5.29 -0.20 4.82", "O 1.23 0.34 5.53", "O 2.91 2.35 5.54", "Al 2.17 4.02 6.26", "Al 3.04 0.64 6.24", "O 2.84 -1.29 6.62", "O 4.85 0.55 6.62", "O 2.34 0.92 7.92", "O 2.77 3.61 7.97", "Al 5.45 0.14 8.36", "Al 2.15 -1.04 8.36", "O 4.71 1.77 9.13", "O 3.97 -0.71 9.12", "Al 3.09 0.97 9.62", "Al 2.40 4.27 9.85", "O 2.21 2.44 10.12", "O 1.76 -0.21 10.12", "N 3.39 -1.83 11.60", "C 4.23 -0.84 12.33", "C 5.03 -1.47 13.47", "C 6.03 -0.48 14.05", "C 6.75 -1.01 15.29", "H 2.55 -1.33 11.21", "H 3.08 -2.58 12.22", "H 3.59 -0.04 12.73", "H 4.94 -0.40 11.60", "H 4.34 -1.82 14.26", "H 5.56 -2.36 13.09", "H 5.51 0.46 14.31", "H 6.76 -0.21 13.27", "H 6.04 -1.20 16.11", "H 7.27 -1.96 15.08", "H 7.50 -0.29 15.66"]}, "run_times": ["rev-vdW-DF2 relaxation of a molecule in VASP, with the learned potential PET-MAD-S choosing the steps, 2 runs (16 atoms): 189 to 276 s each on 32 vCPUs (AMD EPYC).", "single points of a molecule in VASP, in rev-vdW-DF2, optB88-vdW, BEEF-vdW (16 atoms): 224 s on 32 vCPUs (AMD EPYC).", "single points of a molecule in VASP, in r²SCAN+rVV10 (16 atoms): 197 s on 32 vCPUs (Intel Xeon).", "search over packings with the learned potential PET-MAD-S and D3, 6 runs (40 to 46 atoms): 187 to 493 s each on 16 vCPUs (AMD EPYC).", "rev-vdW-DF2 relaxation in VASP, with the learned potential PET-MAD-S choosing the steps, 5 runs (30 to 46 atoms): 329 to 449 s each on 16 vCPUs (AMD EPYC, Intel Xeon).", "single points in VASP, in rev-vdW-DF2, optB88-vdW, BEEF-vdW, 2 runs (30 to 46 atoms): 327 to 434 s each on 16 vCPUs (AMD EPYC).", "single points in VASP, in r²SCAN+rVV10, 4 runs (30 to 122 atoms): 256 to 1,073 s each on 32 vCPUs (AMD EPYC).", "single points in VASP, in rev-vdW-DF2, with spin (46 atoms): 348 s on 16 vCPUs (AMD EPYC).", "search over packings with the learned potential PET-MAD-S and D3, 6 runs (110 to 122 atoms): 421 to 767 s each on 32 vCPUs (AMD EPYC, Intel Xeon).", "rev-vdW-DF2 relaxation in VASP, with the learned potential PET-MAD-S choosing the steps, 6 runs (90 to 122 atoms): 428 to 866 s each on 32 vCPUs (AMD EPYC, Intel Xeon).", "single points in VASP, in rev-vdW-DF2, optB88-vdW, BEEF-vdW, 2 runs (90 to 122 atoms): 564 to 603 s each on 32 vCPUs (AMD EPYC).", "single points in VASP, in rev-vdW-DF2, with spin (122 atoms): 553 s on 32 vCPUs (Intel Xeon)."]}